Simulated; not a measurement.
{"material": "R-3c Ga₂O₃(0001) on F-43m BN(111)B", "family": "junctions of semiconductors and insulators", "design": {"substrate": "BN F-43m", "film": "Ga2O3 R-3c", "fit": 1}, "method": "One abrupt interface between two stoichiometric slabs in vacuum, at 0 K, with the film strained to the substrate. Indices are on the axes of each space group's standard setting. Each crystal was relaxed beforehand in r²SCAN+rVV10 in VASP. The learned potential PET-MAD ranked its faces and endings, and with D3 chose the arrangement, and but for magnetic metals and some other magnets set the film's thinning and inner displacements and each slab's far face, which DFT holds as they are. r²SCAN+rVV10 in our DFT code (PAW, 480 eV, dipole correction) relaxed up to 6 Å on each side of the interface, and the same atoms of each slab alone, for up to three pairs of endings. The values are those of the pair with the highest work of separation less the cost of its two cuts, which is the potential's less what the bare slabs gain in DFT. Band edges are those of the unstrained bulk crystals in HSE06, plus any spin–orbit shift from r²SCAN in VASP, lined up by the atoms' potentials in each slab's middle, and followed to the interface along any field there.", "check_against_measurements": {"summary": "The valence offsets were compared with published measurements on 103 pairs, whatever face was measured, and the conduction offsets on 40, many of them derived from measured gaps. They were 0.91 and 0.93 eV off (root mean square). Half of the valence offsets were within 0.38 eV, but 19 missed by over 1 eV, and the worst by 3.9 eV. Sorted afterwards, those with a face that is said to be made neutral by a partly filled plane, or with a warning of a field, did no better than predicting no change, and those with a gap of over 6 eV were about 1.2 eV off. The work and the dipole are unchecked. About a fifth of the library was added after this comparison: most of its magnets, ordered alloys and semimetals, every crystal of over 24 atoms, and those with Pr, Nd or a noble gas.", "properties": {"valence offset": {"bar": "missed, with a mean error in a change of 0.92 eV, against a bar of 0.35 and 1.76 for predicting no change", "least_change_taken_as_resolved": "0.95 eV"}, "conduction offset": {"bar": "missed, with a mean error in a change of 0.70 eV, against a bar of 0.35 and 1.42 for predicting no change", "least_change_taken_as_resolved": "0.95 eV"}}}, "known_limit": "Our DFT code often warns that a k-mesh, which is shifted off Γ, lacks the crystal's symmetry. For 107 bulk crystals with that warning, the HSE06 gaps were within 0.1 eV of VASP's. Its effect on the slabs is untested.", "warnings": ["Nothing tests how far the two crystals would react in time, or whether this interface could be grown. Other faces, endings or oxygen contents can give very different values."], "caution": "Some of these results are doubtful; see the notes after them.", "substrate": {"formula": "BN", "space_group": "F-43m", "lattice_lengths_A": [3.611, 3.611, 3.611], "face": "(111)B", "cells_in_the_ending": 4, "outer_planes_before_relaxing": "B, N₄ at 1.6 Å, B₄ at 2.1 Å", "on_the_relaxed_bare_face": "each element's outermost atom lies at a depth of 0.0 Å for B and 0.5 Å for N", "hse06_gap_eV": 5.79, "r2scan_rvv10_gap_without_spin_orbit_coupling_eV": 4.96, "spin_orbit_coupling_included": false, "bare_ionisation_energy_eV": 6.73, "bare_electron_affinity_eV": 0.94}, "film": {"formula": "Ga2O3", "space_group": "R-3c", "lattice_lengths_A": [4.985, 4.985, 13.421], "face": "(0001)", "cells_in_the_ending": 1, "outer_planes_before_relaxing": "Ga, O₃ at 0.8 Å, Ga at 1.6 Å, Ga at 2.2 Å", "on_the_relaxed_bare_face": "each element's outermost atom lies at a depth of 0.0 Å for Ga and 0.0 Å for O", "note": "The lattice lengths are the unstrained crystal's, and the bare levels the strained film's.", "hse06_gap_eV": 4.63, "r2scan_rvv10_gap_without_spin_orbit_coupling_eV": 3.53, "spin_orbit_coupling_included": true, "bare_ionisation_energy_eV": 8.18, "bare_electron_affinity_eV": 3.55}, "fit": "1 cell of Ga₂O₃(0001) on 4 of BN(111)B, with [2-1-10] along [10-1], in 22.6 Å² and 112 atoms; the film is strained by +2.4% and +2.4% in the plane and −1.6% along its normal", "values": {"valence_offset_eV": -4.14, "conduction_offset_eV": -5.29, "work_of_separation_J_per_m2": 2.84, "shortest_distance_across_A": 1.38, "interface_dipole_eV": -2.69, "alignment": "staggered (type II), with the lower conduction edge in Ga₂O₃ and the higher valence edge in BN"}, "standard_errors": {"valence_offset_eV": 0.2, "conduction_offset_eV": 0.2, "interface_dipole_eV": 0.2}, "definitions": {"valence_offset_eV": "The film's valence edge less the substrate's.", "conduction_offset_eV": "The film's conduction edge less the substrate's.", "work_of_separation_J_per_m2": "The energy to part the interface into two relaxed slabs, with the film still strained.", "shortest_distance_across_A": "The shortest distance between an atom of the substrate and one of the film.", "interface_dipole_eV": "How far joining raises the film's levels against the substrate's, from where a common vacuum level puts them.", "standard_errors": "Rough allowances for tied endings, a field in a slab, charge in r²SCAN's bands or a semimetal's gap on the k-mesh. They aren't statistical, and leave out the method's own error."}, "search": ["the learned potential PET-MAD, with D3's dispersion, relaxed 32 placings of 2 pairs of endings, and has a work of separation of 3.24 J/m² for this one", "BN(111)B is made neutral by a partly filled outer plane, and ends, before relaxing and in 4 cells of its face, in B, N₄ at 1.6 Å, B₄ at 2.1 Å", "Ga₂O₃ ends, before relaxing and in one cell of its face, in Ga, O₃ at 0.8 Å, Ga at 1.6 Å, Ga at 2.2 Å"], "other_endings": [], "bonding": "shortest distance across 1.38 Å (O–B, the film's atom first); contacts within 1.17 times their covalent radii and 0.7 Å of both atoms' shortest: O–B 8.9 per nm² at 1.38–1.43 Å, Ga–N 13.3 per nm² at 1.99–2.06 Å, Ga–B 4.4 per nm² at 2.40 Å", "structure": {"cell_A": [[5.106, 0.0, 0.0], [-2.553, 4.422, 0.0], [0.0, 0.0, 50.4]], "symbols": "B B B N N N N B B B B N N N N B B B B N N N N B B B B N N N N B B B B N N N N B B B B N N N N B B B B N N N N B B B B N N N N B B B B N N N N B Ga O O O Ga Ga O O O Ga Ga O O O Ga Ga O O O Ga Ga O O O Ga Ga O O O Ga Ga O O O Ga Ga O O O Ga", "substrate_atoms": 72, "positions_from_the_learned_potential_A": [[-1.22, 2.18, 7.63], [0.0, 0.06, 7.63], [1.22, 2.18, 7.62], [1.23, 0.76, 7.81], [-0.0, 2.9, 7.81], [3.88, 0.76, 7.81], [2.55, 2.95, 7.76], [0.0, 2.96, 9.38], [1.29, 0.73, 9.38], [2.55, 2.95, 9.47], [3.82, 0.73, 9.38], [2.55, 1.47, 9.91], [1.28, 3.69, 9.91], [-0.0, 1.47, 9.94], [-1.28, 3.69, 9.91], [1.28, 3.68, 11.49], [2.55, 1.47, 11.49], [-1.28, 3.68, 11.49], [0.0, 1.47, 11.49], [-1.28, 2.21, 12.01], [0.0, 0.0, 12.01], [1.28, 2.21, 12.01], [2.55, -0.0, 12.01], [0.0, 0.0, 13.57], [-1.28, 2.21, 13.57], [2.55, -0.0, 13.57], [1.28, 2.21, 13.57], [-0.0, 2.95, 14.09], [1.28, 0.74, 14.09], [2.55, 2.95, 14.09], [3.83, 0.74, 14.09], [1.28, 0.74, 15.65], [0.0, 2.95, 15.65], [3.83, 0.74, 15.65], [2.55, 2.95, 15.65], [1.28, 3.68, 16.18], [2.55, 1.47, 16.18], [-1.28, 3.68, 16.18], [0.0, 1.47, 16.18], [2.55, 1.47, 17.74], [1.28, 3.68, 17.74], [-0.0, 1.47, 17.74], [-1.28, 3.68, 17.74], [0.0, 0.0, 18.26], [-1.28, 2.21, 18.26], [2.55, -0.0, 18.26], [1.28, 2.21, 18.26], [-1.28, 2.21, 19.82], [-2.55, 4.42, 19.82], [1.28, 2.21, 19.82], [-0.0, 4.42, 19.82], [1.28, 0.74, 20.34], [0.0, 2.95, 20.34], [3.83, 0.74, 20.34], [2.55, 2.95, 20.34], [-0.01, 2.95, 21.91], [1.28, 0.73, 21.92], [2.56, 2.95, 21.92], [3.83, 0.74, 21.91], [2.54, 1.48, 22.42], [1.27, 3.67, 22.41], [0.0, 1.48, 22.41], [-1.28, 3.68, 22.43], [1.28, 3.7, 23.96], [2.57, 1.46, 24.0], [-1.28, 3.68, 24.17], [-0.01, 1.47, 23.97], [3.82, 2.17, 24.51], [5.08, 0.02, 24.46], [1.26, 2.22, 24.57], [2.58, 0.01, 24.5], [1.25, 2.3, 26.08], [3.6, 2.03, 42.78], [4.54, 0.51, 42.69], [-0.67, 3.6, 42.69], [1.81, 1.97, 42.69], [1.04, 3.5, 41.85], [1.04, 0.55, 41.48], [2.62, 3.5, 40.5], [2.81, 0.44, 40.5], [0.26, 2.14, 40.5], [3.59, 2.03, 39.66], [1.04, 3.5, 39.09], [2.05, 2.03, 38.28], [4.37, 0.69, 38.28], [-0.74, 3.37, 38.28], [1.04, 0.55, 37.49], [3.6, 2.03, 36.87], [2.59, 0.55, 36.08], [0.27, 1.89, 36.08], [2.82, 3.64, 36.08], [1.04, 3.5, 35.29], [1.04, 0.55, 34.67], [-0.51, 3.5, 33.88], [1.82, 2.16, 33.88], [4.37, 0.42, 33.88], [3.6, 2.03, 33.08], [1.04, 3.5, 32.47], [0.02, 2.03, 31.65], [2.82, 3.35, 31.65], [2.83, 0.65, 31.58], [1.01, 0.55, 30.99], [3.62, 2.0, 30.23], [4.73, 0.51, 29.44], [-0.7, 3.5, 29.33], [1.82, 1.96, 29.47], [1.12, 3.54, 28.6], [1.23, 0.59, 28.24], [2.0, 3.14, 26.85], [2.89, 0.45, 27.47], [0.37, 1.5, 26.84], [3.92, 0.68, 25.96]], "relaxed_positions_A": [[-1.22, 2.18, 7.63], [0.0, 0.06, 7.63], [1.22, 2.18, 7.62], [1.23, 0.76, 7.81], [0.0, 2.9, 7.81], [3.88, 0.76, 7.81], [2.55, 2.95, 7.76], [0.0, 2.96, 9.38], [1.29, 0.73, 9.38], [2.55, 2.95, 9.47], [3.82, 0.73, 9.38], [2.55, 1.47, 9.91], [1.28, 3.69, 9.91], [-0.0, 1.47, 9.94], [-1.28, 3.69, 9.91], [1.28, 3.68, 11.49], [2.55, 1.47, 11.49], [-1.28, 3.68, 11.49], [0.0, 1.47, 11.49], [-1.28, 2.21, 12.01], [0.0, 0.0, 12.01], [1.28, 2.21, 12.01], [2.55, 0.0, 12.01], [0.0, 0.0, 13.57], [-1.28, 2.21, 13.57], [2.55, 0.0, 13.57], [1.28, 2.21, 13.57], [0.0, 2.95, 14.09], [1.28, 0.74, 14.09], [2.55, 2.95, 14.09], [3.83, 0.74, 14.09], [1.28, 0.74, 15.65], [0.0, 2.95, 15.65], [3.83, 0.74, 15.65], [2.55, 2.95, 15.65], [1.28, 3.68, 16.18], [2.55, 1.47, 16.18], [-1.28, 3.68, 16.18], [0.0, 1.47, 16.18], [2.55, 1.47, 17.74], [1.28, 3.68, 17.74], [0.0, 1.47, 17.74], [-1.28, 3.68, 17.74], [0.0, 0.0, 18.26], [-1.28, 2.21, 18.26], [2.55, 0.0, 18.26], [1.28, 2.21, 18.26], [-1.28, 2.21, 19.82], [-2.55, 4.42, 19.82], [1.28, 2.21, 19.82], [0.0, 4.42, 19.82], [1.28, 0.74, 20.34], [0.0, 2.95, 20.34], [3.83, 0.74, 20.34], [2.55, 2.95, 20.34], [-0.01, 2.96, 21.91], [1.28, 0.73, 21.92], [2.56, 2.96, 21.92], [3.83, 0.74, 21.91], [2.54, 1.49, 22.42], [1.27, 3.68, 22.42], [0.01, 1.49, 22.42], [-1.28, 3.69, 22.45], [1.28, 3.72, 23.97], [2.57, 1.47, 23.98], [-1.28, 3.7, 24.13], [-0.01, 1.48, 23.97], [3.83, 2.19, 24.52], [5.08, 0.03, 24.49], [1.27, 2.23, 24.57], [2.58, 0.03, 24.51], [1.29, 2.28, 26.07], [3.61, 1.86, 42.65], [4.56, 0.34, 42.57], [-0.65, 3.43, 42.57], [1.83, 1.8, 42.57], [1.06, 3.33, 41.73], [1.06, 0.38, 41.36], [2.64, 3.33, 40.38], [2.82, 0.27, 40.38], [0.27, 1.97, 40.38], [3.61, 1.86, 39.54], [1.06, 3.33, 38.97], [2.06, 1.86, 38.16], [4.39, 0.52, 38.16], [-0.72, 3.2, 38.16], [1.06, 0.38, 37.37], [3.61, 1.86, 36.75], [2.61, 0.38, 35.96], [0.29, 1.72, 35.96], [2.84, 3.47, 35.96], [1.06, 3.33, 35.16], [1.06, 0.38, 34.55], [-0.49, 3.33, 33.76], [1.83, 1.99, 33.76], [4.39, 0.25, 33.76], [3.61, 1.86, 32.96], [1.06, 3.33, 32.35], [0.03, 1.86, 31.57], [2.84, 3.19, 31.57], [2.84, 0.49, 31.52], [1.04, 0.38, 30.85], [3.62, 1.83, 30.11], [4.72, 0.34, 29.37], [-0.71, 3.36, 29.28], [1.81, 1.77, 29.42], [1.11, 3.37, 28.51], [1.21, 0.42, 28.1], [2.12, 3.03, 26.88], [2.89, 0.3, 27.43], [0.36, 1.55, 26.86], [3.89, 0.76, 25.91]], "largest_force_eV_per_A": 0.051}, "notes_on_the_results": {"warnings": ["The slab of BN carries a field, by which its levels are put 1.27 eV higher at the interface than in its middle. The values are less sure for that.", "Alone, the slab of BN has states deep in its gap, as a face that isn't fully reconstructed does. Its bare levels, the dipole and the work may therefore be far from a real surface's, and so may the line-up where the crystals hardly bond.", "The slab of Ga₂O₃ carries a field, by which its levels are put 0.36 eV lower at the interface than in its middle. The values are less sure for that.", "The joined cell has next to no gap in r²SCAN, so the offsets depend on how the states there are filled.", "The joined cell has rearranged, moving an atom of Ga in Ga₂O₃ by 1.2 Å, and another search could end elsewhere.", "Alone, the slab of BN has rearranged, moving an atom of B by 1.8 Å. Its bare levels are that slab's, and the work is measured against it."]}, "run_times": ["structure search with the learned potential PET-MAD and D3 (112 atoms): 360 s on 16 vCPUs (AMD EPYC).", "r²SCAN+rVV10 potentials and edges of a bulk crystal in our DFT code, 2 runs (2 to 10 atoms): 5 s each on 16 vCPUs (AMD EPYC).", "HSE06 band edges of a bulk crystal in our DFT code, 2 runs (2 to 10 atoms): 6 to 7 s each on 16 vCPUs (AMD EPYC).", "r²SCAN+rVV10 relaxation of a slab in our DFT code, 3 runs (40 to 112 atoms): 23 to 356 s each on 16 vCPUs (AMD EPYC, Intel Xeon).", "r²SCAN+rVV10 single point of a slab in our DFT code, 3 runs (40 to 112 atoms): 23 to 76 s each on 16 vCPUs (AMD EPYC)."]}